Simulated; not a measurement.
{"material": "Fm-3m Ir(110) on P2₁/m PbTi₃O₇(100)", "family": "metals on semiconductors and insulators", "design": {"substrate": "PbTi3O7", "film": "Ir", "fit": 1}, "method": "One abrupt interface between two stoichiometric slabs in vacuum, at 0 K, with the film strained to the substrate. Indices are on the axes of each space group's standard setting. Each crystal was relaxed beforehand in r²SCAN+rVV10 in VASP. The learned potential PET-MAD ranked its faces and endings, and with D3 chose the arrangement, and but for magnetic metals and some other magnets set the film's thinning and inner displacements and each slab's far face, which DFT holds as they are. r²SCAN+rVV10 in our DFT code (PAW, 480 eV, dipole correction) relaxed up to 6 Å on each side of the interface, and the same atoms of each slab alone, for up to three pairs of endings. The values are those of the pair with the highest work of separation less the cost of its two cuts, which is the potential's less what the bare slabs gain in DFT. Band edges are those of the unstrained bulk crystals in HSE06, plus any spin–orbit shift from r²SCAN in VASP, lined up by the atoms' potentials in each slab's middle, and followed to the interface along any field there.", "check_against_measurements": {"summary": "The barriers were compared with published measurements on 249 pairs, whatever face was measured and with a pair's two barriers related by its measured gap, and were 0.45 eV off for electrons and 0.53 for holes (root mean square), with the largest misses on wide gaps. Their differences between two substrates under one metal beat predicting none, though for electrons only narrowly without the gaps of over 5 eV, but those between two metals on one substrate didn't: they were 0.44 eV off against 0.38, though 70% of those measured at 0.2 eV or more had the right sign. The works were compared with those of 62 pairs, mostly from liquid drops on ceramics or glass and then raised by 28% (the median by which the solid metals' calculated surface energies exceed their liquids' measured surface tensions), and were 0.76 J/m² too high on average, most of all on nitrides, SiC and diamond, and their differences were worse than predicting none (1.04 against 0.54 J/m²). The dipole is unchecked. Where two metals' barriers were calculated to differ by 0.65 eV or more, the measured difference was typically a third of that, so a ranking of metals is the calculation's, and may not hold in real contacts. The 25 electron barriers that were calculated at 0.6 eV or less, with 1.5 eV or more for holes, were 0.5 eV too low on average. About a fifth of the library was added after this comparison: most of its magnets, ordered alloys and semimetals, every crystal of over 24 atoms, and those with Pr, Nd or a noble gas. Eleven electron barriers with those metals, seven of them Cr's, were then 0.77 eV off, or 0.43 without Cr on BN, which was 2.2 eV too low. Three more were stopped unfinished.", "properties": {"electron barrier": {"bar": "missed, with an error in a change of substrate of 0.63 eV, against a bar of 0.40 and 1.31 for predicting no change", "least_change_taken_as_resolved": "0.65 eV"}, "hole barrier": {"bar": "missed, with an error in a change of substrate of 0.80 eV, against a bar of 0.40 and 1.71 for predicting no change", "least_change_taken_as_resolved": "0.8 eV"}}, "failed": {"a barrier's change between two metals on one substrate": "an error of 0.44 eV, against a bar of 0.40 and 0.38 for predicting no change", "work of separation": "an error in a change of 1.04 J/m², against a bar of 0.45 and 0.54 for predicting no change"}}, "known_limit": "An outer plane is only partly filled on PbTi₃O₇(100) (which keeps PbO of a plane of Pb₂O). Such a face's bare levels may be far from a real surface's, and so may the line-up where the crystals hardly bond. Against measurements of liquid metals on crystals with a gap, this method's works of separation did worse than predicting no change. They are those of ideal, clean faces, and can be many times the measured ones, above all on diamond, SiC and nitrides.", "warnings": ["Nothing tests whether the two crystals would react, or whether this interface could be grown. Other faces, endings or oxygen contents can give very different values."], "substrate": {"formula": "PbTi3O7", "space_group": "P2_1/m", "lattice_lengths_A": [6.585, 3.808, 10.722], "face": "(100)", "cells_in_the_ending": 1, "outer_planes_before_relaxing": "PbO, O at 1.0 Å, TiO₂ at 1.6 Å, Ti at 2.0 Å", "hse06_gap_eV": 3.29, "r2scan_rvv10_gap_without_spin_orbit_coupling_eV": 2.32, "spin_orbit_coupling_included": true, "bare_ionisation_energy_eV": 5.73, "bare_electron_affinity_eV": 2.44}, "film": {"formula": "Ir", "space_group": "Fm-3m", "lattice_lengths_A": [3.833, 3.833, 3.833], "face": "(110)", "cells_in_the_ending": 1, "outer_planes_before_relaxing": "Ir, Ir at 1.4 Å, Ir at 2.7 Å", "note": "The lattice lengths are the unstrained crystal's, and the bare levels the strained film's.", "bare_work_function_eV": 5.15}, "fit": "4 cells of Ir(110) on 1 of PbTi₃O₇(100), with [001] along [010], in 40.8 Å² and 102 atoms; the film is strained by −0.6% and −1.1% in the plane and +0.7% along its normal", "values": {"electron_barrier_eV": 1.0, "hole_barrier_eV": 2.29, "work_of_separation_J_per_m2": 1.3, "shortest_distance_across_A": 1.92, "interface_dipole_eV": 1.71}, "standard_errors": {}, "definitions": {"electron_barrier_eV": "The substrate's conduction edge less the Fermi level.", "hole_barrier_eV": "The Fermi level less the substrate's valence edge.", "work_of_separation_J_per_m2": "The energy to part the interface into two relaxed slabs, with the film still strained.", "shortest_distance_across_A": "The shortest distance between an atom of the substrate and one of the film.", "interface_dipole_eV": "How far joining raises the film's levels against the substrate's, from where a common vacuum level puts them."}, "search": ["the learned potential PET-MAD, with D3's dispersion, relaxed 32 placings, and has a work of separation of 1.24 J/m² for this one", "PbTi₃O₇ ends, before relaxing and in one cell of its face, in PbO, O at 1.0 Å, TiO₂ at 1.6 Å, Ti at 2.0 Å"], "other_endings": [], "bonding": "shortest distance across 1.92 Å (Ir–O, the film's atom first); contacts within 1.17 times their covalent radii and 0.7 Å of both atoms' shortest: Ir–O 7.3 per nm² at 1.92–2.24 Å, Ir–Pb 4.9 per nm² at 2.81–3.26 Å, Ir–Ti 4.9 per nm² at 2.82–3.51 Å", "structure": {"cell_A": [[3.808, 0.0, 0.0], [0.0, 10.722, 0.0], [0.0, 0.0, 44.8]], "symbols": "Pb O O O Ti O Ti O O Ti O O Ti O O Ti O Ti O O O Pb Pb O O O Ti O Ti O O Ti O O Ti O O Ti O Ti O O O Pb Pb O O O Ti O Ti O O Ti O O Ti O O Ti O Ti O O O Pb Ir Ir Ir Ir Ir Ir Ir Ir Ir Ir Ir Ir Ir Ir Ir Ir Ir Ir Ir Ir Ir Ir Ir Ir Ir Ir Ir Ir Ir Ir Ir Ir Ir Ir Ir Ir", "substrate_atoms": 66, "positions_from_the_learned_potential_A": [[2.68, 4.62, 6.71], [1.06, 6.36, 7.06], [0.9, 3.63, 7.72], [2.85, 0.63, 8.28], [2.87, 9.65, 8.52], [0.97, 9.14, 8.15], [0.98, 7.16, 8.61], [2.88, 7.55, 8.97], [0.95, 5.49, 9.6], [0.92, 3.53, 9.54], [2.83, 3.2, 9.68], [0.94, 1.58, 10.04], [2.84, 1.29, 10.18], [2.86, 9.93, 10.36], [0.96, 7.81, 10.91], [2.87, 8.14, 11.22], [2.86, 6.2, 11.56], [0.96, 5.78, 11.54], [0.94, 3.97, 11.57], [2.85, 1.45, 12.04], [2.86, 8.66, 12.9], [0.95, 0.26, 13.14], [2.86, 3.49, 13.23], [0.95, 5.81, 13.48], [0.95, 2.31, 14.27], [2.86, 10.49, 14.81], [2.86, 8.67, 14.84], [0.95, 8.26, 14.86], [0.95, 6.25, 15.19], [2.86, 6.67, 15.51], [0.95, 4.53, 16.01], [0.95, 2.54, 16.11], [2.86, 2.22, 16.27], [0.95, 0.59, 16.62], [2.86, 0.27, 16.78], [2.86, 9.01, 16.88], [0.95, 6.86, 17.38], [2.86, 7.28, 17.7], [2.86, 5.27, 18.03], [0.95, 4.86, 18.05], [0.95, 3.04, 18.08], [2.86, 0.5, 18.62], [2.86, 7.72, 19.42], [0.95, 10.04, 19.66], [2.86, 2.55, 19.75], [0.95, 4.88, 19.99], [0.95, 1.4, 20.88], [2.86, 9.59, 21.32], [2.86, 7.77, 21.32], [0.95, 7.3, 21.37], [0.94, 5.31, 21.69], [2.85, 5.68, 21.98], [0.93, 3.6, 22.7], [0.96, 1.65, 22.71], [2.86, 1.33, 22.88], [0.97, 10.39, 23.14], [2.89, 10.14, 23.31], [2.87, 8.06, 23.28], [0.93, 5.86, 23.84], [2.84, 6.29, 24.0], [2.83, 4.38, 25.04], [0.93, 3.84, 24.77], [0.93, 2.13, 24.76], [2.9, 10.2, 25.16], [2.81, 6.94, 25.6], [1.04, 8.68, 25.45], [3.19, 4.51, 38.09], [1.29, 5.85, 36.87], [3.19, 4.51, 35.47], [1.28, 5.85, 34.09], [3.19, 4.51, 32.76], [1.28, 5.85, 31.4], [3.19, 4.51, 29.93], [1.27, 5.84, 28.66], [3.23, 4.45, 27.25], [3.19, 7.19, 38.09], [1.29, 8.53, 36.87], [3.19, 7.19, 35.47], [1.28, 8.54, 34.09], [3.19, 7.2, 32.76], [1.28, 8.53, 31.41], [3.17, 7.2, 30.03], [1.27, 8.54, 28.66], [3.2, 7.16, 27.48], [3.19, 9.88, 38.09], [1.29, 0.49, 36.87], [3.19, 9.87, 35.47], [1.28, 0.49, 34.09], [3.19, 9.88, 32.76], [1.29, 0.49, 31.41], [3.18, 9.88, 29.97], [1.27, 0.52, 28.65], [3.15, 9.94, 27.35], [3.19, 1.83, 38.09], [1.29, 3.17, 36.87], [3.19, 1.83, 35.47], [1.28, 3.17, 34.09], [3.19, 1.83, 32.76], [1.28, 3.18, 31.4], [3.18, 1.84, 30.01], [1.29, 3.18, 28.6], [3.2, 1.82, 27.4]], "relaxed_positions_A": [[2.68, 4.62, 6.71], [1.06, 6.36, 7.06], [0.9, 3.63, 7.72], [2.85, 0.63, 8.28], [2.87, 9.65, 8.52], [0.97, 9.14, 8.15], [0.98, 7.16, 8.61], [2.88, 7.55, 8.97], [0.95, 5.49, 9.6], [0.92, 3.53, 9.54], [2.83, 3.2, 9.68], [0.94, 1.58, 10.04], [2.84, 1.29, 10.18], [2.86, 9.93, 10.36], [0.96, 7.81, 10.91], [2.87, 8.14, 11.22], [2.86, 6.2, 11.56], [0.96, 5.78, 11.54], [0.94, 3.97, 11.57], [2.85, 1.45, 12.04], [2.86, 8.66, 12.9], [0.95, 0.26, 13.14], [2.86, 3.49, 13.23], [0.95, 5.81, 13.48], [0.95, 2.31, 14.27], [2.86, 10.49, 14.81], [2.86, 8.67, 14.84], [0.95, 8.26, 14.86], [0.95, 6.25, 15.19], [2.86, 6.67, 15.51], [0.95, 4.53, 16.01], [0.95, 2.54, 16.11], [2.86, 2.22, 16.27], [0.95, 0.59, 16.62], [2.86, 0.27, 16.78], [2.86, 9.01, 16.88], [0.95, 6.86, 17.38], [2.86, 7.28, 17.7], [2.86, 5.27, 18.03], [0.95, 4.86, 18.05], [0.95, 3.04, 18.08], [2.86, 0.5, 18.62], [2.86, 7.72, 19.42], [0.95, 10.04, 19.66], [2.86, 2.55, 19.75], [0.95, 4.88, 19.99], [0.95, 1.41, 20.86], [2.86, 9.59, 21.31], [2.85, 7.77, 21.35], [0.94, 7.28, 21.37], [0.93, 5.28, 21.71], [2.84, 5.67, 22.0], [0.92, 3.6, 22.66], [0.95, 1.68, 22.7], [2.85, 1.34, 22.85], [0.96, 10.41, 23.14], [2.88, 10.16, 23.3], [2.86, 8.05, 23.28], [0.92, 5.83, 23.86], [2.82, 6.25, 24.01], [2.83, 4.39, 25.05], [0.93, 3.83, 24.89], [0.91, 2.13, 24.77], [2.9, 10.2, 25.15], [2.76, 6.95, 25.6], [1.06, 8.7, 25.42], [3.26, 4.5, 38.04], [1.35, 5.84, 36.83], [3.25, 4.5, 35.43], [1.35, 5.84, 34.05], [3.25, 4.5, 32.72], [1.35, 5.84, 31.36], [3.25, 4.49, 29.92], [1.34, 5.83, 28.64], [3.3, 4.45, 27.24], [3.26, 7.18, 38.04], [1.35, 8.52, 36.83], [3.25, 7.18, 35.43], [1.35, 8.52, 34.05], [3.25, 7.18, 32.72], [1.35, 8.52, 31.37], [3.23, 7.18, 30.01], [1.34, 8.52, 28.65], [3.29, 7.15, 27.44], [3.26, 9.86, 38.04], [1.35, 0.48, 36.83], [3.25, 9.86, 35.43], [1.35, 0.48, 34.05], [3.25, 9.86, 32.72], [1.35, 0.49, 31.36], [3.25, 9.88, 29.95], [1.34, 0.5, 28.63], [3.21, 9.94, 27.32], [3.26, 1.82, 38.04], [1.35, 3.16, 36.83], [3.25, 1.82, 35.43], [1.35, 3.16, 34.05], [3.25, 1.82, 32.72], [1.35, 3.16, 31.35], [3.26, 1.83, 29.96], [1.35, 3.17, 28.57], [3.26, 1.82, 27.35]], "largest_force_eV_per_A": 0.06}, "run_times": ["structure search with the learned potential PET-MAD and D3 (102 atoms): 198 s on 16 vCPUs (AMD EPYC).", "r²SCAN+rVV10 potentials and edges of a bulk crystal in our DFT code (22 atoms): 18 s on 16 vCPUs (AMD EPYC).", "HSE06 band edges of a bulk crystal in our DFT code (22 atoms): 10 s on 60 vCPUs (AMD EPYC).", "r²SCAN+rVV10 relaxation of a slab in our DFT code, 3 runs (36 to 102 atoms): 30 to 318 s each on 16 vCPUs (AMD EPYC, Intel Xeon).", "r²SCAN+rVV10 single point of a slab in our DFT code, 3 runs (36 to 102 atoms): 27 to 233 s each on 16 vCPUs (AMD EPYC, Intel Xeon)."]}